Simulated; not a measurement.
{"formula": "YAu4Ge2", "space_group": "Cmmm", "property": "orbital make-up of the electronic states", "method": {"name": "r²SCAN, with Löwdin's projections of the states", "program": "our DFT code", "known_error": "In our tests on 61 crystals, our DFT code and VASP agreed within 0.05 eV on a centre and 1 point on a share nine times in ten, but another choice of orbitals often changes a share by 10 to 60% of itself, and typically moves a centre by 0.1 eV, or by 0.3 for an early metal's d and 0.7 for a metal's p."}, "notes": ["Our DFT code projects the states on free atoms' orbitals, made orthogonal by Löwdin's method, and our own script averages over energy, so counts and shares are approximate.", "A shell's centre is the mean energy of the middle 80% of its filled states, over all its element's atoms, and its marks are the means around their 10% and 90% points. Its count includes its share of the bonds, so a formally empty shell has one too.", "Energies are from the Fermi level, and states are counted down to −12 eV, or −17 for Y 4d, Ge 4s and Ge 4p. A shell may have gaps between its marks, so its centre is a mean and needn't be a level. Weight in a distant band can pull a mark far out, and the centre too.", "Densities of states are of both spins, and are converged to about 5%, except beside narrow peaks and in dips. Those at the Fermi level are averaged over about 0.1 eV, so beside a steep edge they take in its tail.", "The rest of the states lies in shells that aren't named, such as most elements' outer s, or in no orbital, as between the atoms. Most metals' empty p shells aren't projected on, so their neighbours' counts and shares take in part of that weight.", "The d shell of Y is wide enough to take in part of the neighbours' states, so its weight in the filled states and at the Fermi level can be too high.", "These states are calculated without spin–orbit coupling, which would split Au 5d."], "caution": "The crystal's structure or ground state is in some doubt; see the notes after the results.", "structure": {"cell": {"a": 4.434, "b": 13.871, "c": 4.385}, "sites": [["Y", "2a", 0, 0, 0], ["Au", "4i", 0, 0.3205, 0], ["Au", "4j", 0, 0.1738, 0.5], ["Ge", "4j", 0, 0.413, 0.5]], "relaxed_in": "r²SCAN", "starting_structure": "a guess, made by putting other elements into a structure that a learned potential had relaxed, and scaling its cell"}, "values": {"filled_shells": {"Y 4d": {"electrons_per_atom": 2.0, "centre_eV": -2.91, "lower_mark_eV": -8.0, "upper_mark_eV": -0.4}, "Au 5d": {"electrons_per_atom": 9.7, "centre_eV": -5.0, "lower_mark_eV": -6.6, "upper_mark_eV": -3.2}, "Ge 4s": {"electrons_per_atom": 1.4, "centre_eV": -9.72, "lower_mark_eV": -11.9, "upper_mark_eV": -2.5}, "Ge 4p": {"electrons_per_atom": 3.1, "centre_eV": -4.39, "lower_mark_eV": -7.9, "upper_mark_eV": -1.0}}, "states_at_the_fermi_level_per_eV_per_atom": 0.28, "mean_states_per_eV_per_atom_in_ranges_from_the_fermi_level": {"−1.5 to 0 eV": 0.35, "−0.3 to 0 eV": 0.27, "0 to 0.3 eV": 0.27, "0 to 1.5 eV": 0.3}, "shares_at_the_fermi_level_percent": {"Ge 4p": 24, "Y 4d": 23, "Au 5d": 16, "Ge 4s": 6, "the rest": 31}, "states_at_the_fermi_level_per_eV_per_atom_of_its_element": {"Y 4d": 0.44, "Au 5d": 0.078, "Ge 4s": 0.063, "Ge 4p": 0.24}}, "ground_state": {"method": "r²SCAN", "program": "our DFT code", "energy_above_hull_meV_per_atom": 85, "magnetic_order": "none"}, "notes_on_the_results": {"notes": ["Within 1.5 eV of the Fermi level the density of states, per eV and atom and averaged over about 0.1 eV, is highest (0.40) at −1.10 eV. Within 1.5 eV of the Fermi level it is lowest (0.27) at +0.60 eV.", "The remaining notes are on the crystal's structure and ground state.", "The crystal's relaxation moved far from the starting structure."]}, "run_times": {"this_property": ["Our DFT code, r²SCAN single point with density of states (7 atoms, 648 k-points, 3,840-point k-mesh for the density of states): 28 s on 16 vCPUs (AMD EPYC)."]}}